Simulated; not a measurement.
{"material": "P-3m1 Mg₃Sb₂(0001) on Pnma InSbS₃(001)", "family": "junctions of semiconductors and insulators", "design": {"substrate": "InSbS3", "film": "Mg3Sb2", "fit": 1}, "method": "One abrupt interface between two stoichiometric slabs in vacuum, at 0 K, with the film strained to the substrate. Each crystal was relaxed beforehand in r²SCAN+rVV10 in VASP. The learned potential PET-MAD ranked its faces and endings, and with D3 chose the arrangement, and but for a ferromagnet set the film's thinning and inner displacements and each slab's far face, which DFT holds as they are. r²SCAN+rVV10 in our DFT code (PAW, 480 eV, dipole correction) relaxed up to 6 Å on each side of the interface, and the same atoms of each slab alone, for up to three pairs of endings. The values are those of the pair with the highest work of separation less what its two cuts cost in the potential. Band edges are those of the unstrained bulk crystals in HSE06, plus any spin–orbit shift from r²SCAN in VASP, lined up by the atoms' potentials in each slab's middle, and followed to the interface along any field there.", "check_against_measurements": {"summary": "The valence offsets were compared with published measurements on 103 pairs, whatever face was measured, and the conduction offsets on 40, many of them derived from measured gaps. They were 0.91 and 0.93 eV off (root mean square). Half of the valence offsets were within 0.38 eV, but 19 missed by over 1 eV, and the worst by 3.9 eV. Sorted afterwards, those with a face that is said to be made neutral by a partly filled plane, or with a warning of a field, did no better than predicting no change, and those with a gap of over 6 eV were about 1.2 eV off. The work and the dipole are unchecked. About a fifth of the library was added after this comparison: most of its magnets, ordered alloys and semimetals, every crystal of over 24 atoms, and those with Pr, Nd or a noble gas.", "properties": {"valence offset": {"bar": "missed, with a mean error in a change of 0.92 eV, against a bar of 0.35 and 1.76 for predicting no change", "least_change_taken_as_resolved": "0.95 eV"}, "conduction offset": {"bar": "missed, with a mean error in a change of 0.70 eV, against a bar of 0.35 and 1.42 for predicting no change", "least_change_taken_as_resolved": "0.95 eV"}}}, "warnings": ["Nothing tests whether the two crystals would react, or whether this interface could be grown. Other faces, endings or oxygen contents can give very different values."], "caution": "Some of these results are doubtful; see the notes after them.", "substrate": {"formula": "InSbS3", "space_group": "Pnma", "lattice_lengths_A": [9.315, 3.827, 13.332], "face": "(001)", "cells_in_the_ending": 1, "outer_planes_before_relaxing": "S, Sb at 0.8 Å, S at 1.2 Å, In at 2.2 Å", "hse06_gap_eV": 2.15, "spin_orbit_coupling_included": true, "bare_ionisation_energy_eV": 6.54, "bare_electron_affinity_eV": 4.39}, "film": {"formula": "Mg3Sb2", "space_group": "P-3m1", "lattice_lengths_A": [4.559, 4.559, 7.203], "face": "(0001)", "cells_in_the_ending": 1, "outer_planes_before_relaxing": "Mg, Sb at 1.0 Å, Mg at 2.6 Å", "hse06_gap_eV": 0.52, "spin_orbit_coupling_included": true, "bare_ionisation_energy_eV": 3.9, "bare_electron_affinity_eV": 3.39}, "fit": "4 cells of Mg₃Sb₂(0001) on 2 of InSbS₃(001), with [1-100] along [010], in 71.3 Å² and 140 atoms; the film is strained by +2.2% and −3.1% in the plane and +0.4% along its normal", "values": {"valence_offset_eV": 2.17, "conduction_offset_eV": 0.53, "work_of_separation_J_per_m2": 0.51, "shortest_distance_across_A": 2.55, "interface_dipole_eV": -0.47, "alignment": "a broken gap (type III), with the lower conduction edge in InSbS₃ and the higher valence edge in Mg₃Sb₂"}, "standard_errors": {"valence_offset_eV": 0.2, "conduction_offset_eV": 0.2}, "definitions": {"valence_offset_eV": "The film's valence edge less the substrate's.", "conduction_offset_eV": "The film's conduction edge less the substrate's.", "work_of_separation_J_per_m2": "The energy to part the interface into two relaxed slabs, with the film still strained.", "shortest_distance_across_A": "The shortest distance between an atom of the substrate and one of the film.", "interface_dipole_eV": "How far joining raises the film's levels against the substrate's, from where a common vacuum level puts them.", "standard_errors": "Rough allowances for tied endings, a field in a slab or charge in r²SCAN's bands. They aren't statistical, and leave out the method's own error."}, "search": ["the learned potential PET-MAD, with D3's dispersion, relaxed 32 placings, and has a work of separation of 0.69 J/m² for this one", "InSbS₃ ends, before relaxing and in one cell of its face, in S, Sb at 0.8 Å, S at 1.2 Å, In at 2.2 Å", "Mg₃Sb₂ ends, before relaxing and in one cell of its face, in Mg, Sb at 1.0 Å, Mg at 2.6 Å"], "other_endings": [], "bonding": "shortest distance across 2.55 Å (Mg–S, the film's atom first); contacts within 1.17 times their covalent radii and 0.7 Å of both atoms' shortest: Mg–S 5.6 per nm² at 2.55–2.81 Å, Sb–Sb 1.4 per nm² at 3.02 Å", "structure": {"cell_A": [[7.654, 0.0, 0.0], [0.0, 9.315, 0.0], [0.0, 0.0, 60.48]], "symbols": "S Sb S In S S In S Sb S S Sb S In S S In S Sb S S Sb S In S S In S Sb S S Sb S In S S In S Sb S S Sb S In S S In S Sb S S Sb S In S S In S Sb S Mg Sb Mg Sb Mg Mg Sb Mg Sb Mg Mg Sb Mg Sb Mg Mg Sb Mg Sb Mg Mg Sb Mg Sb Mg Mg Sb Mg Sb Mg Mg Sb Mg Sb Mg Mg Sb Mg Sb Mg Mg Sb Mg Sb Mg Mg Sb Mg Sb Mg Mg Sb Mg Sb Mg Mg Sb Mg Sb Mg Mg Sb Mg Sb Mg Mg Sb Mg Sb Mg Mg Sb Mg Sb Mg Mg Sb Mg Sb Mg", "substrate_atoms": 60, "positions_from_the_learned_potential_A": [[2.87, 7.65, 6.61], [0.96, 9.11, 7.54], [0.96, 4.52, 7.73], [2.87, 5.96, 8.62], [2.87, 1.45, 9.17], [0.96, 7.77, 9.6], [0.96, 3.29, 9.95], [2.88, 4.71, 10.89], [2.87, 0.22, 11.36], [0.96, 1.77, 12.1], [0.96, 6.43, 13.26], [2.87, 4.9, 14.04], [2.87, 0.03, 14.45], [0.96, 7.91, 15.41], [0.96, 3.18, 15.79], [2.87, 6.14, 16.23], [2.87, 1.4, 16.61], [0.96, 9.28, 17.57], [0.96, 4.42, 17.98], [2.87, 2.89, 18.76], [2.87, 7.54, 19.92], [0.96, 9.13, 20.46], [1.03, 4.65, 21.23], [2.9, 6.11, 22.15], [2.81, 1.58, 22.36], [0.98, 7.93, 22.83], [0.89, 3.27, 23.37], [2.96, 4.64, 24.36], [2.85, 0.02, 24.28], [0.88, 1.62, 25.38], [6.7, 7.65, 6.61], [4.79, 9.11, 7.54], [4.79, 4.52, 7.73], [6.7, 5.96, 8.62], [6.7, 1.45, 9.17], [4.79, 7.77, 9.6], [4.79, 3.29, 9.95], [6.7, 4.71, 10.89], [6.7, 0.22, 11.36], [4.78, 1.77, 12.1], [4.78, 6.43, 13.26], [6.7, 4.9, 14.04], [6.7, 0.03, 14.45], [4.78, 7.91, 15.41], [4.78, 3.18, 15.79], [6.7, 6.14, 16.23], [6.7, 1.4, 16.61], [4.78, 9.28, 17.57], [4.78, 4.42, 17.98], [6.7, 2.89, 18.76], [6.7, 7.54, 19.92], [4.77, 9.14, 20.48], [4.81, 4.7, 21.21], [6.76, 6.08, 22.1], [6.67, 1.64, 22.44], [4.71, 7.94, 22.85], [4.79, 3.19, 23.25], [6.79, 4.97, 24.37], [6.65, 0.1, 24.68], [4.73, 1.58, 25.4], [2.09, 2.49, 53.87], [3.3, 0.16, 53.15], [0.89, 0.15, 51.4], [2.21, 2.48, 49.83], [3.43, 0.15, 48.81], [2.23, 2.48, 46.9], [3.45, 0.16, 45.88], [0.92, 0.15, 44.24], [2.21, 2.48, 42.6], [3.43, 0.15, 41.58], [2.23, 2.48, 39.67], [3.45, 0.16, 38.66], [0.92, 0.15, 37.01], [2.21, 2.48, 35.37], [3.43, 0.15, 34.35], [2.23, 2.48, 32.44], [3.44, 0.16, 31.44], [1.27, 8.82, 29.57], [2.58, 2.45, 28.44], [3.94, 0.18, 27.57], [2.09, 7.15, 53.87], [3.3, 4.82, 53.15], [0.89, 4.81, 51.4], [2.21, 7.14, 49.83], [3.43, 4.81, 48.81], [2.23, 7.14, 46.9], [3.45, 4.81, 45.88], [0.92, 4.81, 44.24], [2.21, 7.14, 42.6], [3.43, 4.81, 41.58], [2.23, 7.14, 39.67], [3.45, 4.81, 38.66], [0.92, 4.81, 37.01], [2.21, 7.14, 35.37], [3.43, 4.81, 34.35], [2.23, 7.14, 32.44], [3.43, 4.87, 31.49], [1.1, 4.79, 29.62], [2.52, 6.95, 27.75], [3.67, 4.5, 26.79], [5.91, 4.82, 53.87], [7.12, 2.49, 53.15], [4.72, 2.48, 51.4], [6.04, 4.81, 49.83], [7.26, 2.48, 48.81], [6.06, 4.81, 46.9], [7.27, 2.48, 45.88], [4.74, 2.48, 44.24], [6.04, 4.81, 42.6], [7.26, 2.48, 41.58], [6.06, 4.81, 39.67], [7.27, 2.48, 38.66], [4.74, 2.48, 37.01], [6.04, 4.81, 35.37], [7.26, 2.48, 34.35], [6.06, 4.81, 32.44], [7.28, 2.48, 31.49], [4.79, 2.68, 30.13], [6.24, 4.32, 28.12], [7.59, 1.93, 27.74], [5.91, 0.16, 53.87], [7.12, 7.15, 53.15], [4.72, 7.14, 51.4], [6.04, 0.15, 49.83], [7.26, 7.14, 48.81], [6.06, 0.16, 46.9], [7.27, 7.14, 45.88], [4.74, 7.14, 44.24], [6.04, 0.16, 42.6], [7.26, 7.14, 41.58], [6.06, 0.16, 39.67], [7.27, 7.14, 38.66], [4.74, 7.14, 37.01], [6.04, 0.16, 35.37], [7.26, 7.14, 34.35], [6.06, 0.16, 32.44], [7.26, 7.13, 31.41], [5.01, 6.58, 29.4], [6.57, 8.59, 27.81], [7.62, 6.17, 26.54]], "relaxed_positions_A": [[2.87, 7.65, 6.61], [0.96, 9.11, 7.54], [0.96, 4.52, 7.73], [2.87, 5.96, 8.62], [2.87, 1.45, 9.17], [0.96, 7.77, 9.6], [0.96, 3.29, 9.95], [2.88, 4.71, 10.89], [2.87, 0.22, 11.36], [0.96, 1.77, 12.1], [0.96, 6.43, 13.26], [2.87, 4.9, 14.04], [2.87, 0.03, 14.45], [0.96, 7.91, 15.41], [0.96, 3.18, 15.79], [2.87, 6.14, 16.23], [2.87, 1.4, 16.61], [0.96, 9.28, 17.57], [0.96, 4.42, 17.98], [2.87, 2.89, 18.76], [2.87, 7.54, 19.92], [0.98, 9.08, 20.67], [1.02, 4.59, 21.16], [2.89, 6.03, 22.09], [2.82, 1.49, 22.36], [0.97, 7.8, 22.86], [0.87, 3.15, 23.3], [2.96, 4.54, 24.28], [2.84, -0.06, 24.42], [0.85, 1.56, 25.41], [6.7, 7.65, 6.61], [4.79, 9.11, 7.54], [4.79, 4.52, 7.73], [6.7, 5.96, 8.62], [6.7, 1.45, 9.17], [4.79, 7.77, 9.6], [4.79, 3.29, 9.95], [6.7, 4.71, 10.89], [6.7, 0.22, 11.36], [4.78, 1.77, 12.1], [4.78, 6.43, 13.26], [6.7, 4.9, 14.04], [6.7, 0.03, 14.45], [4.78, 7.91, 15.41], [4.78, 3.18, 15.79], [6.7, 6.14, 16.23], [6.7, 1.4, 16.61], [4.78, 9.28, 17.57], [4.78, 4.42, 17.98], [6.7, 2.89, 18.76], [6.7, 7.54, 19.92], [4.79, 9.09, 20.71], [4.8, 4.64, 21.13], [6.74, 6.0, 22.04], [6.65, 1.58, 22.39], [4.71, 7.8, 22.9], [4.82, 3.12, 23.2], [6.8, 4.85, 24.32], [6.64, -0.05, 24.97], [4.71, 1.5, 25.45], [2.12, 2.5, 53.92], [3.33, 0.17, 53.2], [0.92, 0.16, 51.45], [2.24, 2.49, 49.87], [3.46, 0.16, 48.86], [2.26, 2.49, 46.94], [3.48, 0.17, 45.93], [0.95, 0.16, 44.29], [2.25, 2.49, 42.64], [3.46, 0.16, 41.63], [2.26, 2.49, 39.72], [3.48, 0.17, 38.7], [0.95, 0.16, 37.06], [2.25, 2.49, 35.41], [3.46, 0.16, 34.4], [2.26, 2.49, 32.49], [3.48, 0.17, 31.44], [1.37, 8.66, 29.56], [2.61, 2.65, 28.37], [3.97, 0.36, 27.71], [2.12, 7.16, 53.92], [3.33, 4.83, 53.2], [0.92, 4.82, 51.45], [2.24, 7.15, 49.87], [3.46, 4.82, 48.86], [2.26, 7.15, 46.94], [3.48, 4.82, 45.93], [0.95, 4.82, 44.29], [2.25, 7.15, 42.64], [3.46, 4.82, 41.63], [2.26, 7.15, 39.72], [3.48, 4.82, 38.7], [0.95, 4.82, 37.06], [2.25, 7.15, 35.41], [3.46, 4.82, 34.4], [2.26, 7.15, 32.49], [3.46, 4.9, 31.51], [0.96, 4.55, 29.9], [2.66, 7.14, 27.42], [3.75, 4.6, 26.7], [5.95, 4.83, 53.92], [7.16, 2.5, 53.2], [4.75, 2.49, 51.45], [6.07, 4.82, 49.87], [7.29, 2.49, 48.86], [6.09, 4.82, 46.94], [7.3, 2.49, 45.93], [4.78, 2.49, 44.29], [6.07, 4.82, 42.64], [7.29, 2.49, 41.63], [6.09, 4.82, 39.72], [7.3, 2.49, 38.7], [4.78, 2.49, 37.06], [6.07, 4.82, 35.41], [7.29, 2.49, 34.4], [6.09, 4.82, 32.49], [7.3, 2.47, 31.53], [4.79, 2.72, 30.14], [6.27, 4.36, 28.07], [7.67, 1.98, 27.82], [5.95, 0.17, 53.92], [7.16, 7.16, 53.2], [4.75, 7.15, 51.45], [6.07, 0.16, 49.87], [7.29, 7.15, 48.86], [6.09, 0.17, 46.94], [7.3, 7.15, 45.93], [4.78, 7.15, 44.29], [6.07, 0.16, 42.64], [7.29, 7.15, 41.63], [6.09, 0.17, 39.72], [7.3, 7.15, 38.7], [4.78, 7.15, 37.06], [6.07, 0.16, 35.41], [7.29, 7.15, 34.4], [6.09, 0.17, 32.49], [7.3, 7.12, 31.41], [4.98, 6.54, 29.44], [6.58, 8.68, 27.93], [7.72, 6.18, 26.61]], "largest_force_eV_per_A": 0.059}, "notes_on_the_results": {"warnings": ["In r²SCAN's narrower gaps the two crystals' bands overlap, so charge that passes between them may make the offsets too small.", "The interface has rearranged, moving an atom of Mg in Mg₃Sb₂ by 1.2 Å. The work includes that, and another search could end elsewhere."]}, "run_times": ["structure search with the learned potential PET-MAD and D3 (140 atoms): 254 s on 16 vCPUs (AMD EPYC).", "r²SCAN+rVV10 potentials and edges of a bulk crystal in our DFT code, 2 runs (5 to 20 atoms): 7 to 9 s each on 16 vCPUs (AMD EPYC, Intel Xeon).", "HSE06 band edges of a bulk crystal in our DFT code, 2 runs (5 to 20 atoms): 8 to 15 s each on 16 vCPUs (AMD EPYC).", "r²SCAN+rVV10 relaxation of a slab in our DFT code, 3 runs (60 to 140 atoms): 36 to 988 s each on 16 vCPUs (AMD EPYC, Intel Xeon).", "r²SCAN+rVV10 single point of a slab in our DFT code, 3 runs (60 to 140 atoms): 66 to 149 s each on 16 vCPUs (AMD EPYC, Intel Xeon)."]}